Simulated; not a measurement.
{"formula": "BaB2Se4", "space_group": "Cc", "property": "phonon spectrum", "method": {"name": "harmonic phonons by finite displacements in r²SCAN+rVV10", "program": "The DFT code for the forces and phonopy 4.13 for the interpolation, with our own scripts for the force constants and sums", "known_error": "In our tests of r²SCAN on insulators without moments, the highest optical frequency at Γ, without any longitudinal shift, was typically 1.3% from the measured one (91 crystals) and the entropy at 298 K 1.2% (62), with nine in ten within about 6 and 4%, but one soft polar mode was 30% too low."}, "notes": ["The force constants are from frozen waves at 6 distinct wavevectors, on a superlattice that is at least 12 Å across.", "The LO–TO splitting is from Born charges and ε∞ found by perturbation theory with r²SCAN.", "The optical frequencies at Γ are without the shift of the longitudinal modes.", "The sums over the modes are given whether or not the crystal survives to each temperature, and leave out anharmonicity and thermal expansion.", "An instability between the calculated wavevectors could be missed, as could a weak one to a uniform strain.", "The Debye temperature is that of a Debye spectrum with the same mean frequency, and can lie far from the usual one, which rests on the sound waves.", "The dispersion's lines are in the reciprocal axes of the conventional cell, and run from Γ up to the wave that doubles the primitive cell. A point with * is interpolated, which is least sure for the lowest branches, and can make a real mode imaginary. At ζ = 0 the longitudinal modes have their shift for that direction.", "Wavevectors q are in the reciprocal axes of the conventional cell. After ≡ comes the shortest equivalent one.", "The remaining notes are on the crystal's structure and ground state.", "The gap in r²SCAN+rVV10 is typically 20 to 30% too narrow, by our tests."], "structure": {"cell": {"a": 6.927, "b": 16.517, "c": 6.38, "beta": 112.34}, "sites": [["Ba", "4a", 0, 0.1556, 0], ["B", "4a", 0.0821, 0.4798, 0.9101], ["B", "4a", 0.3109, 0.1352, 0.588], ["Se", "4a", 0.105, 0.2191, 0.5301], ["Se", "4a", 0.2712, 0.4854, 0.7311], ["Se", "4a", 0.3088, 0.0475, 0.7906], ["Se", "4a", 0.4904, 0.1399, 0.4133]], "relaxed_in": "r²SCAN+rVV10", "starting_structure": "a guess, made by putting other elements into another crystal's structure, and relaxing or resizing it with learned potentials"}, "values": {"has_imaginary_modes": false, "highest_frequency_cm-1": 792, "optical_frequencies_at_gamma_cm-1": [46, 54, 55, 63, 64, 70, 79, 81, 86, 94, 96, 108, 111, 121, 126, 143, 147, 153, 159, 160, 174, 182, 222, 235, 251, 268, 269, 364, 370, 537, 542, 576, 579, 656, 681, 762, 773, 783, 787], "highest_longitudinal_frequency_at_gamma_cm-1": 792, "frequencies_at_zone_boundary_cm-1": {"q = (1/2, 1/2, 0)": [18, 36, 39, 46, 54, 56, 63, 65, 79, 81, 86, 90, 95, 99, 104, 113, 124, 128, 142, 145, 152, 161, 166, 177, 181, 221, 232, 248, 267, 269, 366, 370, 541, 542, 575, 579, 654, 684, 765, 772, 783, 787], "q = (1, 0, 1/2) ≡ (0, 1, 1/2)": [25, 25, 47, 47, 60, 60, 71, 71, 80, 80, 89, 89, 99, 99, 112, 112, 127, 127, 135, 135, 150, 150, 183, 183, 212, 212, 235, 235, 268, 268, 367, 367, 539, 539, 598, 598, 641, 641, 770, 770, 785, 785], "q = (1, 0, 0) ≡ (0, 1, 0)": [31, 36, 37, 46, 49, 51, 58, 69, 76, 77, 80, 92, 94, 97, 104, 109, 122, 127, 142, 145, 151, 160, 162, 176, 182, 222, 235, 251, 269, 269, 366, 368, 543, 550, 575, 579, 656, 683, 764, 778, 785, 792], "q = (0, 0, 1/2)": [31, 31, 51, 51, 64, 64, 67, 67, 74, 74, 93, 93, 99, 99, 113, 113, 122, 122, 135, 135, 152, 152, 182, 182, 213, 213, 235, 235, 268, 268, 367, 367, 537, 537, 599, 599, 640, 640, 772, 772, 783, 783], "q = (1/2, 1/2, 1/2)": [39, 45, 48, 57, 58, 64, 68, 71, 77, 78, 81, 86, 97, 100, 111, 115, 123, 129, 133, 134, 153, 153, 183, 184, 211, 212, 232, 232, 267, 269, 367, 369, 538, 539, 594, 595, 641, 643, 769, 780, 781, 785]}, "dispersion_cm-1": {"(ζ, 0, 0)": {"ζ = 0": [0, 0, 0, 48, 54, 55, 63, 64, 74, 79, 85, 94, 96, 101, 108, 111, 122, 126, 143, 147, 153, 159, 161, 174, 182, 222, 235, 251, 268, 269, 364, 370, 537, 542, 576, 580, 656, 687, 767, 773, 783, 789], "ζ = 1/2*": [25, 29, 42, 43, 54, 55, 64, 65, 75, 84, 86, 89, 95, 99, 106, 111, 125, 128, 141, 145, 151, 162, 166, 177, 181, 221, 232, 248, 267, 269, 366, 370, 542, 542, 575, 579, 654, 684, 765, 772, 784, 787], "ζ = 1": [31, 36, 37, 46, 49, 51, 58, 69, 76, 77, 80, 92, 94, 97, 104, 109, 122, 127, 142, 145, 151, 160, 162, 176, 182, 222, 235, 251, 269, 269, 366, 368, 543, 550, 575, 579, 656, 683, 764, 778, 785, 792]}, "(0, ζ, 0)": {"ζ = 0": [0, 0, 0, 46, 55, 59, 64, 64, 70, 81, 82, 86, 95, 105, 108, 113, 121, 128, 143, 147, 153, 160, 160, 175, 182, 222, 235, 251, 268, 269, 364, 370, 542, 551, 577, 579, 656, 681, 762, 783, 787, 787], "ζ = 1/2*": [18, 22, 32, 45, 51, 55, 59, 68, 74, 80, 81, 89, 94, 103, 106, 111, 122, 127, 141, 147, 152, 160, 161, 175, 182, 222, 235, 251, 268, 269, 365, 369, 542, 550, 576, 579, 656, 682, 763, 781, 784, 791], "ζ = 1": [31, 36, 37, 46, 49, 51, 58, 69, 76, 77, 80, 92, 94, 97, 104, 109, 122, 127, 142, 145, 151, 160, 162, 176, 182, 222, 235, 251, 269, 269, 366, 368, 543, 550, 575, 579, 656, 683, 764, 778, 785, 792]}, "(0, 0, ζ)": {"ζ = 0": [0, 0, 0, 46, 54, 55, 63, 68, 70, 79, 84, 89, 94, 96, 111, 114, 125, 126, 145, 147, 154, 159, 160, 174, 183, 222, 235, 251, 268, 269, 364, 370, 537, 545, 576, 588, 656, 682, 764, 773, 783, 792], "ζ = 1/4*": [22, 28, 41, 51, 53, 59, 64, 69, 75, 80, 84, 90, 94, 100, 110, 110, 124, 132, 138, 140, 154, 154, 165, 182, 192, 223, 235, 243, 268, 269, 365, 369, 536, 542, 584, 594, 649, 665, 767, 774, 781, 789], "ζ = 1/2": [31, 31, 51, 51, 64, 64, 67, 67, 74, 74, 93, 93, 99, 99, 113, 113, 122, 122, 135, 135, 152, 152, 182, 182, 213, 213, 235, 235, 268, 268, 367, 367, 537, 537, 599, 599, 640, 640, 772, 772, 783, 783]}}, "density_of_states": {"bin_width_cm-1": 40, "percent_of_modes": [5, 18, 15, 14, 7, 6, 6, 0, 0, 5, 0, 0, 0, 5, 5, 0, 4, 1, 0, 10]}, "mean_frequency_cm-1": 266, "mean_frequency_by_element_cm-1": {"Ba": 71, "B": 587, "Se": 154}, "debye_temperature_of_the_mean_frequency_K": 510, "widest_gap_cm-1": 165, "branch_groups": [{"branches": 26, "range_cm-1": [0, 224], "kinetic_energy_percent": {"Se": 74, "Ba": 23}}, {"branches": 2, "range_cm-1": [232, 251], "kinetic_energy_percent": {"Se": 99}}, {"branches": 2, "range_cm-1": [267, 269], "kinetic_energy_percent": {"Se": 100}}, {"branches": 2, "range_cm-1": [364, 370], "kinetic_energy_percent": {"B": 96}}, {"branches": 2, "range_cm-1": [535, 551], "kinetic_energy_percent": {"B": 94}}, {"branches": 2, "range_cm-1": [575, 600], "kinetic_energy_percent": {"B": 93}}, {"branches": 2, "range_cm-1": [640, 687], "kinetic_energy_percent": {"B": 95}}, {"branches": 4, "range_cm-1": [762, 792], "kinetic_energy_percent": {"B": 93}}], "zero_point_energy_meV_per_atom": 49.5, "vibrational_free_energy_meV_per_atom": {"50 K": 48, "100 K": 44, "200 K": 24, "298 K": -5, "600 K": -131, "1000 K": -356}, "vibrational_entropy_J_per_K_mol_atoms": {"50 K": 5.5, "100 K": 13.0, "200 K": 24.1, "298 K": 31.9, "600 K": 47.6, "1000 K": 59.8}, "isochoric_heat_capacity_J_per_K_mol_atoms": {"50 K": 8.2, "100 K": 13.6, "200 K": 18.3, "298 K": 20.8, "600 K": 23.6, "1000 K": 24.4}, "isochoric_specific_heat_at_298_K_J_per_g_K": 0.306, "mean_on_site_force_constant_N_per_m": {"Ba": 48, "B": 241, "Se": 169}, "rms_displacement_along_one_axis_at_298_K_Å": {"Ba": 0.144, "B": 0.114, "Se": 0.126}, "rms_displacement_along_one_axis_at_0_K_Å": {"Ba": 0.046, "B": 0.06, "Se": 0.046}, "rms_displacement_by_axis_at_298_K_Å": {"Ba": {"a": 0.16, "b": 0.132, "c": 0.124}, "B": {"a": 0.118, "b": 0.115, "c": 0.1}, "Se": {"a": 0.122, "b": 0.13, "c": 0.111}}}, "ground_state": {"method": "r²SCAN+rVV10", "program": "dft", "energy_above_hull_meV_per_atom": 0, "magnetic_order": "none"}, "notes_on_the_results": {"notes": ["The zone's boundary is listed only where a wave doubles the cell. The softest mode there has 59% of its kinetic energy on Se and 39% on Ba. Se moves furthest."]}, "run_times": {"this_property": ["r²SCAN+rVV10 single point, 190 runs: from 10 s (14 atoms, 96 k-points) to 65 s (28 atoms, 48 k-points) on 16 vCPUs, summing to 1.7 h.", "r²SCAN DFPT permittivity and Born charges with their ground state (14 atoms, 48 k-points, further k-points of its own for the field's response): 35 s on 16 vCPUs (AMD EPYC).", "phonopy, phonon spectrum and thermal properties from given force constants (14 atoms): 11 s on 4 vCPUs (Intel Xeon).", "phonopy, phonon density of states from given force constants (14 atoms): 6 s on 4 vCPUs (Intel Xeon).", "phonopy, phonon dispersion from given force constants (14 atoms): 2 s on 4 vCPUs (Intel Xeon).", "Together these used 28 vCPU-hours."]}}